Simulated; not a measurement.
{"film": "amorphous InGaZnO₄ (cooled at 3 K/ps)", "defect": "an oxygen vacancy", "series": "Oxygen vacancies in amorphous InGaZnO₄ (cooled at 3 K/ps), from site to site", "method": "Plane-wave PAW DFT in our DFT code, at the one k-point (¼, ¼, ¼) and at the film's own fixed lattice. r²SCAN found the structures, with the middle of a smooth cutoff at 330 eV in the searches and then at 540 eV. HSE06, DD-PBE0 and HISS are single points at those structures, at 510 eV. DD-PBE0 has 1/ε∞ = 0.275 of exact exchange, by the film's calculated ε∞, and HISS is a double range-separated hybrid. An even number of electrons was relaxed without spin, and then tested for a lower magnetic state in r²SCAN, but in the hybrids only at saddles with a narrow gap. \"HSE06, relaxed\" is no single point, but has each structure converged again in HSE06. At each charge DFT relaxed starting structures about the site, and for a full shell that stayed there a learned potential proposed more. The lowest form at the site was taken, which needn't be the lowest in the cell. Where hops were searched, it then settled, step by step, into any lower minimum that it reaches with its electrons kept, either over less than 0.2 eV or, if that minimum is no hop away, by a way no higher than its lowest hop. Values are for the settled form unless they say otherwise. A vacancy lies at that O site of the perfect film which is left over when all O are matched to those by the least movement, so it can move while trapped electrons stay on some of the same metals. An ionised one often settles at another site, and its main level then includes that move. Annealing, which wasn't done, would let an ionised one find lower sites and the glass close up further about it, and so raise its levels. A hop moves an O or H by over 1.5 Å to another site, or changes what an H is bonded to. It keeps any trapped electrons at every minimum and saddle on its way, and in r²SCAN has a barrier back of at least 0.15 eV. Its barrier is r²SCAN's highest saddle over the start, with no zero-point energy or correction for images. Where it has several, those within 0.1 eV of that one were tested too, and some lower ones, as where its prefactor is large. Its rate adds the waiting time over any of them that lengthens the wait by a quarter or more in some method. An untested one may still be the slowest. A rate is along that one way, and counts no time in any minimum but the start. A hop's end may fall further. A single hop may be undone, so these aren't the activation energies of diffusion. Climbing-image nudged elastic bands (NEBs) ran towards the likeliest neighbouring minima. A saddle was sought at each hump, and any that converged was relaxed down both sides, until saddles, or NEBs with no hump, joined the two ends, or a few rounds had run. The lowest hops found are given, with each sort of end in turn. Rates are from harmonic transition-state theory with quantum modes and no thermal expansion, times Skodje and Truhlar's tunnelling factor for a parabolic barrier. A prefactor is one saddle's rate divided by exp(−barrier/kT), so it includes the zero-point energy, which the barrier leaves out. Every method's rate has r²SCAN's prefactor, in which any other mode within 15 cm⁻¹ of zero counts as 15. The modes are the whole cell's, at the lower cutoff. Structures and charges are r²SCAN's. In, Ga and Zn count as bonded to O within 2.65, 2.35 and 2.5 Å, and to H within 2.45, 2.2 and 2.25. A bond to O is broken or made if it passes that by 0.15 Å on both sides. Coordinates are in Å from the O, the vacant site, the H or the middle of two H.", "film's_making": "The film is modelled by 8 cubic, periodic and stoichiometric cells of 168 atoms, with no surface and no hydrogen of their own. A learned potential cooled each from a melt, at 3 K/ps from 1,900 to 700 K, at no pressure. r²SCAN relaxed the cells to zero pressure, though a cube keeps a shear stress of about 1 GPa, and aged them: it put a vacancy (neutral, and +2) or a proton at each O, or a hydride beside each metal atom, relaxed, undid that and relaxed again, and kept any form that was over 0.04 eV lower with no O–O or metal–metal bond. A wider search can still find lower ones. A sputtered or ALD film isn't made so, and its structure may differ.", "known_errors": "At 34 sites r²SCAN's search was repeated with twice the effort and another seed. Of their 50 lowest barriers, 37 stayed within 0.05 eV. The rest moved by a median of 24%, and three several-fold, mostly as the defect began in another form. At the full cutoff and with opposite finite differences, 12 hops' r²SCAN prefactors moved by 0.08 of a decade (root mean square; 20%), but the harmonic approximation itself wasn't tested. Converged again in cells eight times as large, in r²SCAN at the lower cutoff, 61 barriers moved by 0.10 eV (root mean square; 12% of their mean), and most where the defect rearranges the film widely. Nine more had saddles whose filled level lay over r²SCAN's conduction edge or within 0.3 eV of it, and at least four of those ionised. Even with their electrons kept at the defect, the nine fell by 25% on average (17% in HSE06 at those structures), and two by over 75%. At the same structures, 31 r²SCAN barriers differed in VASP by 0.05 eV (root mean square; 6%). Against the RPA at the same structures, 36 barriers of defects with H were on average 12% lower in r²SCAN, and 7 to 8% in HSE06 and DD-PBE0, while HISS's scattered by 12%. For 24 of bare vacancies, the root mean square difference was 5% in HSE06 and DD-PBE0, 10% in r²SCAN and 14% in HISS. ", "lab_check": "We found no measured barrier or rate that is known to be this defect's, so these values are unchecked. Models of films' anneals and transistors' drift that were built on like calculations have missed their tests against measurements.", "cell": {"atoms": "In24 Ga24 Zn24 O96", "side_Å": 12.95, "film's_density_g/cm³": 5.88}, "site": "cell 2, site 92 (In2Zn), an O that was chosen at random, apart from its cell's others", "charges": [{"charge": "+2", "start": {"vacant_O_site_in_the_perfect_film": {"its_metals_(and_how_many_O_each_has)": "Zn at 1.99 Å (4 O), In at 2.03 Å (4 O), In at 2.05 Å (6 O)", "Bader_charge_e": -1.27, "electron's_potential_energy_over_the_mean_at_O_eV": 0.47}}, "search": "13 relaxations at neighbouring places, 24 NEBs and 27 saddles", "hops": [{"hop": "the vacancy moves", "saddles_on_the_way": 2, "at_the_highest": "a rearrangement on the way", "film's_change": {"furthest_move": "In by 2.01 Å", "move_over_0.5_Å": "2 In, 5 O and 1 Zn", "bonds_broken": "4 In–O and 1 Zn–O", "bonds_made": "1 In–O, 1 Ga–O and 3 Zn–O"}, "saddle": {"its_unstable_mode_moves_most": "In", "moving_O's_metals": "Ga at 1.91 Å (4 O), Ga at 2.03 Å (5 O), In at 2.11 Å (5 O)", "atoms_within_3.5_Å_of_the_moving_O_xyz": "O 0.00 0.00 0.00; Ga -0.02 -1.88 0.35; Ga -1.52 1.32 -0.28; In 0.87 1.06 1.60; O -0.66 2.40 1.01; O -1.44 1.14 -2.07; O 1.57 -2.29 -0.47; O 0.06 -1.88 2.19; In 2.16 0.45 -2.19; Zn -1.03 -0.57 -2.93; O -3.17 0.89 0.37; O -0.44 0.78 3.26; O -1.36 -3.11 -0.12", "imaginary_wavenumber_cm⁻¹": 50}, "end": {"metals_about_the_emptied_site": "In2Ga"}, "end_over_the_start_eV": {"r²SCAN": -0.09, "HSE06": -0.13, "DD-PBE0": -0.13, "HISS": -0.12, "HSE06, relaxed": -0.13}, "barrier_eV": {"r²SCAN": 0.54, "HSE06": 0.55, "DD-PBE0": 0.58, "HISS": 0.68, "HSE06, relaxed": 0.56}, "barrier's_range_across_methods": {"eV": 0.14, "percent_of_their_mean": 24}, "zero-point_change_eV": -0.01, "rates": {"100 °C": {"prefactor_THz": 3.6, "log10_of_the_rate_per_second": {"r²SCAN": 5.3, "HSE06": 5.1, "DD-PBE0": 4.7, "HISS": 3.4, "HSE06, relaxed": 4.9}, "range_in_decades": 1.9}, "250 °C": {"prefactor_THz": 3.5, "log10_of_the_rate_per_second": {"r²SCAN": 7.4, "HSE06": 7.2, "DD-PBE0": 7.0, "HISS": 6.0, "HSE06, relaxed": 7.1}, "range_in_decades": 1.3}, "400 °C": {"prefactor_THz": 3.4, "log10_of_the_rate_per_second": {"r²SCAN": 8.5, "HSE06": 8.4, "DD-PBE0": 8.2, "HISS": 7.5, "HSE06, relaxed": 8.3}, "range_in_decades": 1.0}}}, {"hop": "the vacancy moves", "saddles_on_the_way": 2, "film's_change": {"furthest_move": "O by 2.18 Å", "move_over_0.5_Å": "2 O, 1 In and 2 Zn", "bonds_broken": "4 In–O and 1 Zn–O", "bonds_made": "1 In–O and 2 Zn–O"}, "saddle": {"its_unstable_mode_moves_most": "O", "moving_O's_metals": "Zn at 1.89 Å (4 O), Zn at 1.90 Å (3 O), In at 2.11 Å (6 O)", "atoms_within_3.5_Å_of_the_moving_O_xyz": "O 0.00 0.00 0.00; Zn -0.53 1.48 -1.05; Zn 1.29 -0.08 1.39; In -1.49 -1.24 0.84; O 0.16 -1.50 2.16; O 0.47 0.52 -2.66; In -0.30 -1.54 -2.39; O 1.36 2.43 -0.86; Ga 2.11 0.93 -1.80; O -2.94 0.33 0.34; O 2.92 -0.32 -0.62; O -1.91 -2.15 -0.98; O -2.13 2.19 -1.70", "imaginary_wavenumber_cm⁻¹": 54}, "end": {"metals_about_the_emptied_site": "In2Zn2"}, "end_over_the_start_eV": {"r²SCAN": 0.45, "HSE06": 0.43, "DD-PBE0": 0.45, "HISS": 0.55, "HSE06, relaxed": 0.43}, "barrier_eV": {"r²SCAN": 0.68, "HSE06": 0.63, "DD-PBE0": 0.65, "HISS": 0.67, "HSE06, relaxed": 0.63}, "barrier's_range_across_methods": {"eV": 0.05, "percent_of_their_mean": 8}, "zero-point_change_eV": 0.02, "rates": {"100 °C": {"prefactor_THz": 0.55, "log10_of_the_rate_per_second": {"r²SCAN": 2.5, "HSE06": 3.2, "DD-PBE0": 3.0, "HISS": 2.7, "HSE06, relaxed": 3.2}, "range_in_decades": 0.7}, "250 °C": {"prefactor_THz": 0.61, "log10_of_the_rate_per_second": {"r²SCAN": 5.2, "HSE06": 5.7, "DD-PBE0": 5.5, "HISS": 5.3, "HSE06, relaxed": 5.7}, "range_in_decades": 0.5}, "400 °C": {"prefactor_THz": 0.63, "log10_of_the_rate_per_second": {"r²SCAN": 6.7, "HSE06": 7.1, "DD-PBE0": 7.0, "HISS": 6.8, "HSE06, relaxed": 7.1}, "range_in_decades": 0.4}}}, {"hop": "the vacancy moves", "saddles_on_the_way": 3, "at_the_highest": "a rearrangement on the way", "film's_change": {"furthest_move": "O by 2.43 Å", "move_over_0.5_Å": "3 O, 2 In, 2 Ga and 1 Zn", "bonds_broken": "3 In–O, 2 Ga–O and 1 Zn–O", "bonds_made": "3 In–O, 2 Ga–O and 2 Zn–O"}, "saddle": {"its_unstable_mode_moves_most": "O", "moving_O's_metals": "In at 1.97 Å (5 O), In at 2.01 Å (4 O)", "atoms_within_3.5_Å_of_the_moving_O_xyz": "O 0.00 0.00 0.00; In -0.02 0.32 1.95; In 1.17 -0.30 -1.61; O -1.66 1.62 1.41; Ga -2.60 0.84 0.02; Zn 0.87 2.67 0.19; O -2.35 0.35 -1.69; O 1.85 1.78 -1.53; O 0.58 -3.14 -0.17; O 0.03 -1.03 -3.10; O 1.19 2.27 2.14; Zn -1.83 -1.35 -2.57", "imaginary_wavenumber_cm⁻¹": 94}, "end": {"metals_about_the_emptied_site": "InGa2"}, "end_over_the_start_eV": {"r²SCAN": 0.23, "HSE06": 0.12, "DD-PBE0": 0.13, "HISS": 0.11, "HSE06, relaxed": 0.1}, "barrier_eV": {"r²SCAN": 0.73, "HSE06": 0.64, "DD-PBE0": 0.65, "HISS": 0.66, "HSE06, relaxed": 0.64}, "barrier's_range_across_methods": {"eV": 0.09, "percent_of_their_mean": 13}, "zero-point_change_eV": 0.01, "other_saddles_that_slow_it": [{"over_r²SCAN's_highest_eV": {"r²SCAN": -0.04, "HSE06": 0.0, "DD-PBE0": 0.01, "HISS": 0.06}, "imaginary_wavenumber_cm⁻¹": 62, "zero-point_change_eV": 0.0, "prefactor_THz": {"100 °C": 2.1, "250 °C": 2.1, "400 °C": 2.1}}, {"over_r²SCAN's_highest_eV": {"r²SCAN": -0.19, "HSE06": -0.09, "DD-PBE0": -0.07, "HISS": 0.01}, "imaginary_wavenumber_cm⁻¹": 50, "zero-point_change_eV": -0.01, "prefactor_THz": {"100 °C": 3.6, "250 °C": 3.5, "400 °C": 3.4}}], "rates": {"100 °C": {"prefactor_THz": 2.5, "log10_of_the_rate_per_second": {"r²SCAN": 2.5, "HSE06": 3.4, "DD-PBE0": 3.2, "HISS": 2.5, "HSE06, relaxed": 3.4}, "range_in_decades": 1.0}, "250 °C": {"prefactor_THz": 2.7, "log10_of_the_rate_per_second": {"r²SCAN": 5.3, "HSE06": 5.9, "DD-PBE0": 5.7, "HISS": 5.2, "HSE06, relaxed": 5.9}, "range_in_decades": 0.7}, "400 °C": {"prefactor_THz": 2.8, "log10_of_the_rate_per_second": {"r²SCAN": 6.8, "HSE06": 7.2, "DD-PBE0": 7.1, "HISS": 6.7, "HSE06, relaxed": 7.3}, "range_in_decades": 0.5}}, "notes": ["Its rates count the other saddles given too, while the barrier and the prefactor beside them are those of r²SCAN's highest alone. A height over it is from single points at both saddles, as the search left them, with spin tested only at a narrow gap. Relaxed HSE06 takes HSE06's."]}]}, {"charge": "0", "start": {"vacant_O_site_in_the_perfect_film": {"its_metals_(and_how_many_O_each_has)": "Zn at 1.99 Å (4 O), In at 2.03 Å (4 O), In at 2.05 Å (6 O)", "Bader_charge_e": -1.27, "electron's_potential_energy_over_the_mean_at_O_eV": 0.47}, "trapped_electrons": {"of_the_highest_filled_level": "In with 4 O has 21% (and gains 0.59 e), In with 5 O has 16% (and gains 0.49 e)", "closest_of_those_metals": "In–In at 2.96 Å, against 3.76 in the perfect film"}}, "search": "14 relaxations at neighbouring places, 30 NEBs and 33 saddles", "ionising": "It can give electrons to the conduction band. In r²SCAN the lowest such way found has its top 0.78 eV over the start. That is only an upper bound, and has no rate, since the band lies well over its true edge at this k-point. That way is lower than any hop that was found at this charge, so in r²SCAN it would probably ionise first.", "hops": [{"hop": "the vacancy moves", "saddles_on_the_way": 3, "film's_change": {"furthest_move": "O by 2.42 Å", "move_over_0.5_Å": "4 O, 1 Zn, 1 Ga and 1 In", "bonds_broken": "1 In–O, 1 Ga–O and 3 Zn–O", "bonds_made": "1 In–O, 1 Ga–O and 2 Zn–O"}, "saddle": {"its_unstable_mode_moves_most": "O", "moving_O's_metals": "Zn at 1.89 Å (4 O), Zn at 1.92 Å (3 O), In at 2.11 Å (5 O)", "atoms_within_3.5_Å_of_the_moving_O_xyz": "O 0.00 0.00 0.00; Zn -0.55 1.43 -1.10; Zn 1.13 0.03 1.56; In -1.51 -1.28 0.72; O 0.08 -1.56 2.12; O 0.51 0.56 -2.75; In -0.23 -1.51 -2.48; O 1.32 2.43 -0.94; Ga 2.12 0.94 -1.84; O -2.96 0.30 0.27; O 2.91 -0.36 -0.71", "imaginary_wavenumber_cm⁻¹": 161}, "end": {"trapped_electrons": {"of_the_highest_filled_level": "Zn with 2 O has 23% (and gains 0.51 e), In with 4 O has 19% (and gains 0.57 e)", "closest_of_those_metals": "Zn–In at 2.53 Å, against 2.83 in the perfect film"}, "metals_about_the_emptied_site": "In2Zn2"}, "end_over_the_start_eV": {"r²SCAN": 0.32, "HSE06": 0.26, "DD-PBE0": 0.25, "HISS": 0.23, "HSE06, relaxed": 0.25}, "barrier_eV": {"r²SCAN": 1.3, "HSE06": 1.47, "DD-PBE0": 1.55, "HISS": 1.65, "HSE06, relaxed": 1.49}, "barrier's_range_across_methods": {"eV": 0.35, "percent_of_their_mean": 23}, "zero-point_change_eV": -0.02, "rates": {"100 °C": {"prefactor_THz": 180.0, "log10_of_the_rate_per_second": {"DD-PBE0": -6.7, "HISS": -8.0}, "range_in_decades": 1.3}, "250 °C": {"prefactor_THz": 190.0, "log10_of_the_rate_per_second": {"DD-PBE0": -0.7, "HISS": -1.6}, "range_in_decades": 0.9}, "400 °C": {"prefactor_THz": 190.0, "log10_of_the_rate_per_second": {"DD-PBE0": 2.7, "HISS": 2.0}, "range_in_decades": 0.7}}, "notes": ["At the saddle, in r²SCAN, HSE06 and relaxed HSE06, the highest filled level lies over the conduction edge or within 0.3 eV of it, so in a larger cell the band may take its electrons.", "At the saddle, in HSE06, DD-PBE0 and HISS, two electrons are unpaired, though the structure was found without spin."]}]}], "note_on_the_runs": "A run of rough relaxations has up to four, with the time of all and the steps of the longest.", "run_times": ["rough r²SCAN relaxations of a search, in our DFT code, 8 runs (167 atoms): 102 to 468 s each on 8 vCPUs (AMD EPYC, Intel Xeon).", "rough r²SCAN bands, with their saddles and descents, in our DFT code, 54 runs (167 atoms): 85 to 1,915 s each on 8 vCPUs (AMD EPYC, Intel Xeon).", "r²SCAN saddle search and single point, in our DFT code, 5 runs (167 atoms): 247 to 552 s each on 8 vCPUs (AMD EPYC).", "single points in HSE06, DD-PBE0, HISS, with the search for lower states, in our DFT code (167 atoms): 55 s on one H100.", "HSE06 saddle search and single point, in our DFT code (167 atoms): 50 s on one H100.", "r²SCAN relaxation and single point, in our DFT code, 4 runs (167 atoms): 278 to 371 s each on 8 vCPUs (AMD EPYC).", "single points in HSE06, DD-PBE0, HISS, with the search for lower states, in our DFT code, 7 runs (167 atoms): 39 to 261 s each on one H200.", "HSE06 relaxation and single point, in our DFT code, 4 runs (167 atoms): 20 to 27 s each on one H200.", "the whole cell's rough r²SCAN force constants, by finite differences, in our DFT code, 5 runs (167 atoms): 170 to 229 s each on one H200.", "the whole cell's rough r²SCAN force constants, by finite differences, in our DFT code, 2 runs (167 atoms): 183 to 205 s each on one H100.", "HSE06 saddle search and single point, in our DFT code, 3 runs (167 atoms): 26 to 32 s each on one H200.", "single points in r²SCAN, HSE06, DD-PBE0, HISS, with the search for lower states, in our DFT code, 4 runs (167 atoms): 41 to 45 s each on one H100."]}